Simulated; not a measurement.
{"series": "Ordered monolayers: R = undecyl; bare Ta(110); 3.72 molecules per nm²", "what_changes": "the head", "about": "These values are gathered from the members' own records, and the series may have further members that aren't given here. A pair of members is compared in the methods that have both. The methods disagree on it if two put it in opposite orders, each by more than any stated margin, and it's otherwise too close to tell if one is within that margin. Signs are counted likewise. A percentage is null where the mean size is within the margin. Agreement between methods doesn't show that they're right.", "quantities": [{"quantity": "the energy of the equation, per molecule, in eV", "methods_and_checks": ["Plane-wave PAW DFT in VASP 6.6.1, at 0 K with no vibrations. rev-vdW-DF2 relaxed the structures, and r²SCAN+rVV10, optB88-vdW and BEEF-vdW are single points on those. These calculations missed our marks against measured monolayers, as their changes of work function are off by 69 to 87%, mostly too negative, and their energies are unchecked. A second, harder search of 55 random layers found a packing over 0.1 eV lower for 3 of them, by up to 0.3 eV (16%). It moved their changes of work function, which depend strongly on the packing, by about 0.14 eV (12%) on average, and by up to 1.6 eV."], "members": [{"member": "R–COOH → RCOO* + ½ H₂", "note": "A carboxylate has bent over, and binds through its carbon too, with two single C–O bonds. Its dipole is unlike the upright form's.", "rev-vdW-DF2": -4.35, "r²SCAN+rVV10": -4.74, "optB88-vdW": -4.72, "BEEF-vdW": -3.63}, {"member": "R–PO(OH)₂ → RPO₃H* + ½ H₂", "rev-vdW-DF2": -3.96, "r²SCAN+rVV10": -4.25, "optB88-vdW": -4.43, "BEEF-vdW": -3.38}, {"member": "R–SH → RS* + ½ H₂", "rev-vdW-DF2": -3.65, "r²SCAN+rVV10": -3.97, "optB88-vdW": -3.9, "BEEF-vdW": -3.22}], "agreement": {"margin": 0.1, "all methods": {"on_each_member's_sign": {"agree": 3, "disagree": 0}, "on_each_pair's_order": {"agree": 3, "disagree": 0}}, "r²SCAN+rVV10 against rev-vdW-DF2": {"on_each_member's_sign": {"agree": 3, "disagree": 0}, "on_each_pair's_order": {"agree": 3, "disagree": 0}, "mean_difference": -0.333, "mean_absolute_difference_as_percent_of_the_mean_size": 8.4, "mean_absolute_difference_in_changes_between_members_as_percent_of_their_mean_size": 14.3}, "optB88-vdW against rev-vdW-DF2": {"on_each_member's_sign": {"agree": 3, "disagree": 0}, "on_each_pair's_order": {"agree": 3, "disagree": 0}, "mean_difference": -0.363, "mean_absolute_difference_as_percent_of_the_mean_size": 9.1, "mean_absolute_difference_in_changes_between_members_as_percent_of_their_mean_size": 31.4}, "BEEF-vdW against rev-vdW-DF2": {"on_each_member's_sign": {"agree": 3, "disagree": 0}, "on_each_pair's_order": {"agree": 3, "disagree": 0}, "mean_difference": 0.577, "mean_absolute_difference_as_percent_of_the_mean_size": 14.5, "mean_absolute_difference_in_changes_between_members_as_percent_of_their_mean_size": 41.4}}}, {"quantity": "the change of work function, in eV", "methods_and_checks": ["Plane-wave PAW DFT in VASP 6.6.1, at 0 K with no vibrations. rev-vdW-DF2 relaxed the structures, and r²SCAN+rVV10, optB88-vdW and BEEF-vdW are single points on those. These calculations missed our marks against measured monolayers, as their changes of work function are off by 69 to 87%, mostly too negative, and their energies are unchecked. A second, harder search of 55 random layers found a packing over 0.1 eV lower for 3 of them, by up to 0.3 eV (16%). It moved their changes of work function, which depend strongly on the packing, by about 0.14 eV (12%) on average, and by up to 1.6 eV."], "members": [{"member": "R–COOH → RCOO* + ½ H₂", "note": "A carboxylate has bent over, and binds through its carbon too, with two single C–O bonds. Its dipole is unlike the upright form's.", "rev-vdW-DF2": -1.27, "r²SCAN+rVV10": -1.45, "optB88-vdW": -1.22, "BEEF-vdW": -1.18}, {"member": "R–PO(OH)₂ → RPO₃H* + ½ H₂", "rev-vdW-DF2": -2.36, "r²SCAN+rVV10": -2.54, "optB88-vdW": -2.34, "BEEF-vdW": -2.3}, {"member": "R–SH → RS* + ½ H₂", "rev-vdW-DF2": -2.08, "r²SCAN+rVV10": -2.23, "optB88-vdW": -2.05, "BEEF-vdW": -2.0}], "agreement": {"margin": 0.3, "all methods": {"on_each_member's_sign": {"agree": 3, "disagree": 0}, "on_each_pair's_order": {"agree": 2, "disagree": 0, "too_close_to_tell": 1}}, "r²SCAN+rVV10 against rev-vdW-DF2": {"on_each_member's_sign": {"agree": 3, "disagree": 0}, "on_each_pair's_order": {"agree": 2, "disagree": 0, "too_close_to_tell": 1}, "mean_difference": -0.17, "mean_absolute_difference_as_percent_of_the_mean_size": 8.9, "mean_absolute_difference_in_changes_between_members_as_percent_of_their_mean_size": 2.8}, "optB88-vdW against rev-vdW-DF2": {"on_each_member's_sign": {"agree": 3, "disagree": 0}, "on_each_pair's_order": {"agree": 2, "disagree": 0, "too_close_to_tell": 1}, "mean_difference": 0.0333, "mean_absolute_difference_as_percent_of_the_mean_size": 1.8, "mean_absolute_difference_in_changes_between_members_as_percent_of_their_mean_size": 2.8}, "BEEF-vdW against rev-vdW-DF2": {"on_each_member's_sign": {"agree": 3, "disagree": 0}, "on_each_pair's_order": {"agree": 2, "disagree": 0, "too_close_to_tell": 1}, "mean_difference": 0.0767, "mean_absolute_difference_as_percent_of_the_mean_size": 4.0, "mean_absolute_difference_in_changes_between_members_as_percent_of_their_mean_size": 2.8}}}]}